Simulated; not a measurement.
{"material": "amorphous Si₈₄Sc₁₆ oxynitride with 35% N", "family": "silicate, aluminate and oxynitride glasses", "design": {"Al": 0, "Mg": 0, "Sr": 0, "La": 0, "Y": 0, "Sc": 16, "Ta": 0, "Ti": 0, "nitrogen": 35}, "nominal_atomic_percent": {"Si": 31.89, "Sc": 6.07, "O": 40.32, "N": 21.71}, "method": "One small cell of this glass, which a learned potential quenched from the melt. r²SCAN in the DFT code relaxed the atoms without spin, in a cell whose volume the potential had set, and HSE06 was run on the result. A gap lies between a cell's highest filled and lowest empty levels at Γ, so tail and defect states count. The formation energy is from the elements' crystals and O₂ and N₂ molecules, with no correction. The quench is many orders of magnitude faster than any real melt's, and the glass has no hydrogen or pores, so a deposited film may be denser or lighter. This composition may crystallise, unmix or lose nitrogen when it is really melted.", "check_against_measurements": "None of these values has been checked against measurements.", "atoms_in_the_cell": {"N": 17, "O": 32, "Sc": 5, "Si": 25}, "shows_crystalline_order": false, "formation_energy_ev_per_atom": -2.308, "r2scan_gap_ev": 3.423, "hse06_gap_ev": 4.576, "relaxation": {"converged": true, "steps": 5, "energy_change_ev": -0.112, "largest_force_left_ev_per_angstrom": 0.046}, "structure_from_the_learned_potential": {"cubic_cell_side_angstrom": 10.012, "positions_angstrom": {"N": [[7.099, 2.997, 1.549], [2.763, 3.572, 8.9], [9.703, 3.607, 7.356], [3.759, 3.213, 1.491], [9.937, 1.92, 1.429], [2.659, 6.97, 5.065], [6.109, 5.796, 1.915], [4.667, 1.914, 3.672], [9.69, 6.112, 7.306], [6.971, 9.424, 2.208], [9.913, 9.348, 0.43], [8.876, 4.71, 1.757], [0.173, 7.014, 2.75], [7.576, 7.256, 3.941], [9.153, 2.294, 3.69], [0.73, 1.498, 8.608], [6.039, 0.497, 9.955]], "O": [[5.196, 6.326, 4.545], [3.46, 4.441, 3.897], [8.196, 9.811, 4.391], [3.549, 6.779, 2.598], [7.072, 1.95, 5.492], [5.053, 8.028, 0.73], [6.804, 4.431, 4.086], [6.061, 2.775, 8.42], [5.084, 5.123, 8.145], [3.37, 9.56, 3.165], [5.583, 9.321, 4.542], [7.257, 4.916, 9.545], [3.821, 5.692, 0.313], [1.926, 2.372, 3.45], [1.413, 4.95, 0.823], [5.808, 0.305, 7.316], [9.873, 7.866, 5.253], [4.032, 8.286, 7.237], [7.554, 8.095, 9.985], [2.204, 1.089, 0.414], [1.52, 8.095, 7.251], [9.562, 1.181, 6.097], [9.818, 6.694, 10.011], [3.443, 0.881, 8.141], [7.29, 4.648, 6.846], [8.147, 1.346, 8.295], [3.623, 0.366, 5.688], [0.691, 9.993, 3.241], [9.105, 8.55, 7.932], [9.186, 5.272, 4.91], [4.055, 3.578, 6.375], [2.7, 5.787, 7.522]], "Sc": [[0.792, 4.979, 8.527], [1.957, 8.274, 3.541], [5.495, 1.798, 1.538], [9.12, 9.106, 2.292], [5.679, 3.242, 5.177]], "Si": [[0.544, 0.878, 0.2], [3.401, 2.974, 3.116], [2.826, 7.293, 6.72], [3.664, 6.046, 4.105], [8.708, 2.964, 2.129], [3.702, 4.438, 7.656], [9.493, 1.93, 7.545], [9.116, 8.189, 9.523], [0.587, 1.603, 3.019], [4.305, 0.308, 4.211], [6.372, 9.022, 0.672], [0.083, 5.859, 1.436], [4.244, 9.919, 7.121], [8.924, 4.852, 6.505], [9.228, 6.752, 4.21], [6.937, 8.907, 3.815], [6.536, 1.188, 8.499], [10.005, 7.684, 6.888], [7.221, 4.668, 1.153], [4.675, 6.589, 1.354], [6.487, 5.92, 3.623], [8.435, 1.357, 4.934], [2.396, 1.791, 8.929], [6.484, 4.341, 8.249], [2.981, 4.306, 0.508]]}}, "structure_relaxed_by_dft": {"cubic_cell_side_angstrom": 10.012, "positions_angstrom": {"N": [[7.091, 2.992, 1.566], [2.778, 3.572, 8.905], [9.682, 3.575, 7.309], [3.763, 3.239, 1.509], [9.939, 1.903, 1.436], [2.683, 7.027, 5.039], [6.089, 5.782, 1.927], [4.668, 1.922, 3.671], [9.666, 6.088, 7.312], [6.948, 9.455, 2.217], [9.943, 9.358, 0.435], [8.879, 4.694, 1.733], [0.158, 7.006, 2.747], [7.568, 7.261, 3.921], [9.16, 2.294, 3.701], [0.732, 1.505, 8.613], [6.047, 0.504, 9.964]], "O": [[5.189, 6.356, 4.523], [3.464, 4.459, 3.917], [8.199, 9.815, 4.371], [3.546, 6.781, 2.575], [7.097, 1.949, 5.509], [5.064, 8.024, 0.715], [6.807, 4.44, 4.097], [6.061, 2.775, 8.443], [5.088, 5.135, 8.152], [3.388, 9.576, 3.157], [5.579, 9.33, 4.558], [7.244, 4.908, 9.56], [3.812, 5.697, 0.295], [1.932, 2.379, 3.451], [1.408, 4.931, 0.837], [5.793, 0.307, 7.324], [9.84, 7.848, 5.27], [4.009, 8.296, 7.24], [7.605, 8.097, 0.043], [2.228, 1.116, 0.412], [1.505, 8.077, 7.242], [9.571, 1.137, 6.101], [9.825, 6.682, 10.004], [3.441, 0.887, 8.143], [7.277, 4.636, 6.852], [8.143, 1.333, 8.286], [3.607, 0.367, 5.689], [0.691, 9.994, 3.247], [9.118, 8.532, 7.954], [9.17, 5.268, 4.904], [4.087, 3.561, 6.384], [2.707, 5.774, 7.465]], "Sc": [[0.733, 4.928, 8.504], [1.979, 8.322, 3.523], [5.48, 1.796, 1.527], [9.107, 9.131, 2.277], [5.702, 3.227, 5.162]], "Si": [[0.576, 0.89, 0.204], [3.404, 2.996, 3.135], [2.819, 7.297, 6.705], [3.669, 6.067, 4.086], [8.702, 2.945, 2.128], [3.717, 4.436, 7.644], [9.494, 1.903, 7.541], [9.144, 8.186, 9.54], [0.593, 1.606, 3.029], [4.311, 0.322, 4.226], [6.381, 9.027, 0.676], [0.088, 5.856, 1.435], [4.234, 9.924, 7.12], [8.904, 4.834, 6.49], [9.212, 6.745, 4.209], [6.931, 8.926, 3.819], [6.536, 1.188, 8.503], [9.992, 7.662, 6.896], [7.209, 4.66, 1.166], [4.679, 6.588, 1.329], [6.477, 5.92, 3.631], [8.451, 1.349, 4.938], [2.398, 1.801, 8.924], [6.483, 4.337, 8.256], [2.975, 4.312, 0.511]]}}, "run_times": ["a learned potential's quench at 7 K/ps in LAMMPS, 4 melts to a run, 4 runs (398 to 403 atoms): 4,019 to 4,262 s each on 4 vCPUs (AMD EPYC).", "a learned potential's quench of 6 small cells in LAMMPS (79 atoms): 271 s on 4 vCPUs (AMD EPYC).", "r²SCAN relaxation, 6 runs (79 to 82 atoms): 26 to 61 s each on 16 vCPUs (Intel Xeon).", "r²SCAN single point, 6 runs (79 to 82 atoms): 8 to 14 s each on 16 vCPUs (Intel Xeon).", "HSE06 single point, 6 runs (79 to 82 atoms): 26 to 41 s each on 16 vCPUs (AMD EPYC, Intel Xeon)."]}